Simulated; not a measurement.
{"property": "nucleation of a metal on a surface: a small cluster, flat against heaped", "metal": "Rh", "atoms": 4, "substrate": "Ta(110)", "series": ["Rh clusters on Ta(110), by the number of atoms", "Clusters of 4 atoms on Ta(110), by the metal", "Clusters of 4 Rh atoms, by the substrate"], "slab": "The slab was cut from the bulk crystal, and its lowest 48 atoms are held. Its cell has 96 atoms.", "method": "Plane-wave PAW DFT, with a dipole correction, a 3×3 k-mesh and 0.15 eV of Gaussian smearing, from which the energies are extrapolated to none. r²SCAN+rVV10 (cutoff 450 eV) chose the structures. RPBE (420 eV) and PBEsol (420 eV) relaxed those again wherever they give a value, with no wider search. Each of these has its own lattice constant. In the DFT code each final energy had a search for lower electronic states with collinear spins, which doesn't try every magnetic order. There is no spin–orbit, zero-point or thermal term, and no vibrations were calculated. The free atom is in each method's lowest state, which needn't be the real atom's.", "search": "The learned potentials PET-MAD-S v1.6.0 and PET-OMat-S v1.0.0 (with D3) relaxed 200 random, grown and altered starts, and any that split or came within 4.3 Å of its periodic image was dropped. r²SCAN+rVV10 at 450 eV on a 2×2 k-mesh shifted off Γ began to relax 12 of their low structures, and went on with 5, of which 2 had the full settings. A potential also chose some of the relaxations' steps, but every structure here ends on DFT's own forces (at most 0.06 eV/Å, or 0.08 in the other relaxed methods).", "definitions": "A cluster is heaped if an atom sits on top of others, or stands over 1.2 Å above one and clearly further from the slab, so an upright one counts. Any other is called flat, and can be tilted, puckered or even three-dimensional. Either may be a saddle. One under which a bond of the slab has parted counts apart, as reacted. Reactions, alloying and defects weren't searched for. But for their difference, the energies are of the lower of flat and heaped, and a positive binding is a gain.", "known_errors": "This method missed our own marks against measurements. In r²SCAN+rVV10, dimers' binding on metals had a median error of 47% (0.09 eV; always guessing the measured median gives 34%), too strong in 6 of 14, with the right sign in 10 of 11 changes over 0.1 eV. Lone atoms' binding, nearly all on metals, had a median error of 26% (0.53 eV; always guessing the measured median gives 15%), too strong in 21 of 26, with the right sign in 48 of 62 changes over 0.1 eV. Whether the flat cluster of six is the lower gave the observed wetting in 50 of 59 pairs, and wrongly said 'wets' in 9 and 'does not wet' in 0, while guessing that metals alone are wetted gets 50. No nitride, silica or passivated face was among these. A search of twice the effort from another seed, on 25 random pairs of this sort, ended over 0.1 eV lower for 8 of 129 structures and as much higher for 1 (by at most 1.2 eV, or 11% of that one's binding against free atoms). It found 6 forms that the first hadn't, and missed 3. With a denser mesh (and a metal one layer thicker) or a wider sheet, the binding per atom of 12 clusters of four against free atoms moved by at most 0.09 eV (2%). Heaped less flat moved by at most 0.11 eV (10% of its mean size), but for one case whose new search missed the lowest heap, by 2.0 eV.", "energies_eV": {"binding per atom, against lone adatoms": {"r²SCAN+rVV10": -0.05, "RPBE": -0.09, "PBEsol": 0.0}, "binding of the last atom, against a lone adatom": {"r²SCAN+rVV10": -0.03, "RPBE": -0.07, "PBEsol": 0.05}, "energy per atom over the bulk metal": {"r²SCAN+rVV10": -0.92, "RPBE": -1.08, "PBEsol": -0.73}, "binding per atom, against free atoms": {"r²SCAN+rVV10": 6.7, "RPBE": 6.07, "PBEsol": 7.41}, "binding against two clusters, of 2 and 2 atoms": {"r²SCAN+rVV10": 0.13, "RPBE": 0.06, "PBEsol": 0.21}}, "agreement_on_the_sign": {"binding per atom, against lone adatoms": "too close to tell, as a value is within 0.04 eV of zero"}, "forms_not_found": {"heaped": "Of the heaped structures that r²SCAN+rVV10 followed, 2 became flat."}, "structures_in_r²SCAN+rVV10": {"surface_cell_ang": [[11.41, -8.07], [7.61, 10.76]], "flat": {"shape": "a line", "raised_atoms": 0, "distances_between_neighbours_ang": [2.83, 2.9, 2.9], "each_atom's_nearest_in_the_slab_ang": ["Ta 2.47, Ta 2.47", "Ta 2.46, Ta 2.47", "Ta 2.46, Ta 2.48", "Ta 2.46, Ta 2.47"], "heights_over_the_clean_slab's_highest_atom_but_H_ang": [1.85, 1.83, 1.83, 1.85], "largest_move_of_a_slab_atom_but_H_ang": 0.1, "bader_charge_e": -3.39, "atoms'_Hirshfeld_moments_muB": [0.0, 0.0, 0.0, 0.0], "moment_of_the_cell_muB": 0.0, "work_function_eV": 4.62, "binding_within_the_cluster_lifted_off_and_frozen_eV": 4.06, "binding_of_that_frozen_cluster_to_the_slab_eV": 22.76, "distance_to_its_periodic_image_ang": 8.6, "atoms_from_its_middle_ang": ["Rh -1.42 -0.01 0.01", "Rh 4.31 0.05 -0.01", "Rh -4.31 -0.05 -0.01", "Rh 1.42 0.01 0.01"], "nearest_slab_atoms_ang": ["Ta 5.29 1.38 -1.83", "Ta -5.27 -1.39 -1.83", "Ta 0.46 -1.38 -1.79", "Ta -2.41 -1.37 -1.79", "Ta -0.45 1.38 -1.79", "Ta 2.43 1.36 -1.79", "Ta 3.34 -1.37 -1.78", "Ta -3.33 1.37 -1.78", "Ta -6.17 1.32 -1.74", "Ta 6.18 -1.32 -1.74"]}}, "lone_adatom": {"binding_against_the_free_atom_eV": {"r²SCAN+rVV10": 6.76, "RPBE": 6.16, "PBEsol": 7.41}, "in_r²SCAN+rVV10": {"each_atom's_nearest_in_the_slab_ang": ["Ta 2.45, Ta 2.45"], "heights_over_the_clean_slab's_highest_atom_but_H_ang": [1.76], "largest_move_of_a_slab_atom_but_H_ang": 0.08, "bader_charge_e": -0.99, "atoms'_Hirshfeld_moments_muB": [0.0], "moment_of_the_cell_muB": 0.0, "work_function_eV": 4.84}}, "free_atom's_unpaired_electrons": {"r²SCAN+rVV10": 3.0, "RPBE": 3.0, "PBEsol": 3.0}, "bulk_metal_cohesive_energy_eV": {"r²SCAN+rVV10": 5.79, "RPBE": 4.99, "PBEsol": 6.68}, "clean_slab_in_r²SCAN+rVV10": {"work_function_eV": 4.99}, "other_runs": "Those of the lone adatom, the clean slab and the other references are in this pair's record of two atoms, and each smaller cluster's in its own.", "run_times": ["search for a cluster's structures on the learned potential PET-MAD-S v1.6.0 (100 atoms): 267 s on 8 vCPUs (Intel Xeon).", "search for a cluster's structures on the learned potential PET-OMat-S v1.0.0 (100 atoms): 248 s on 8 vCPUs (AMD EPYC).", "relaxation of a cluster on the slab, with no result as it ran out of memory, 12 runs: 739 to 1,241 s each on 16 vCPUs (AMD EPYC).", "r²SCAN+rVV10 points of a first look at a cluster (first steps chosen on PET-MAD-S v1.6.0, corrected to them), in the DFT code, 7 runs (100 atoms): 427 to 969 s each on 32 vCPUs (AMD EPYC, Intel Xeon).", "r²SCAN+rVV10 points of a first look at a cluster (first steps chosen on PET-OMat-S v1.0.0, corrected to them), in the DFT code, 5 runs (100 atoms): 415 to 844 s each on 32 vCPUs (AMD EPYC).", "r²SCAN+rVV10 points that relax a cluster (first steps chosen on PET-MAD-S v1.6.0, corrected to them), in the DFT code, 3 runs (100 atoms): 1,407 to 1,497 s each on 8 vCPUs (Intel Xeon).", "r²SCAN+rVV10 points that relax a cluster (first steps chosen on PET-OMat-S v1.0.0, corrected to them), in the DFT code (100 atoms): 423 s on 8 vCPUs (Intel Xeon).", "r²SCAN+rVV10 points that relax a cluster, with the search for lower states (first steps chosen on PET-OMat-S v1.0.0, corrected to them), in the DFT code (100 atoms): 1,865 s on 32 vCPUs (AMD EPYC).", "r²SCAN+rVV10 points that relax a cluster, with the search for lower states (first steps chosen on PET-MAD-S v1.6.0, corrected to them), in the DFT code (100 atoms): 6,033 s on 32 vCPUs (Intel Xeon).", "r²SCAN+rVV10 points that relax a cluster, with the search for lower states, in the DFT code, 2 runs (100 atoms): 1,521 to 6,005 s each on 32 vCPUs (Intel Xeon).", "RPBE points that relax a cluster, with the search for lower states (first steps chosen on PET-OMat-S v1.0.0, corrected to them), in the DFT code (100 atoms): 403 s on 32 vCPUs (AMD EPYC).", "PBEsol points that relax a cluster, with the search for lower states (first steps chosen on PET-OMat-S v1.0.0, corrected to them), in the DFT code (100 atoms): 279 s on 32 vCPUs (AMD EPYC).", "r²SCAN+rVV10 single points of a cluster lifted off its slab, with the search for lower states, in the DFT code (4 atoms): 1,739 s on 8 vCPUs (AMD EPYC)."]}